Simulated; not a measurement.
{"formula": "TcO(SO4)", "space_group": "C2/c", "property": "orbital make-up of the electronic states", "method": {"name": "r²SCAN, with Löwdin's projections of the states", "program": "our DFT code", "known_error": "In our tests on 61 crystals, our DFT code and VASP agreed within 0.05 eV on a centre and 1 point on a share nine times in ten, but another choice of orbitals often changes a share by 10 to 60% of itself, and typically moves a centre by 0.1 eV, or by 0.3 for an early metal's d and 0.7 for a metal's p."}, "notes": ["Our DFT code projects the states on free atoms' orbitals, made orthogonal by Löwdin's method, and our own script averages over energy, so counts and shares are approximate.", "A shell's centre is the mean energy of the middle 80% of its filled states, over all its element's atoms, and its marks are the means around their 10% and 90% points. Its count includes its share of the bonds, so a formally empty shell has one too.", "Energies are from the valence-band top, and states are counted down to −12 eV. A shell may have gaps between its marks, so its centre is a mean and needn't be a level. Weight in a distant band can pull a mark far out, and the centre too.", "The shares of the highest filled and the lowest empty state are means over any states that are degenerate with them. Those within 0.3 eV can differ, since a flatter band nearby can outweigh that state.", "The rest of the states lies in shells that aren't named, such as most elements' outer s, or in no orbital, as between the atoms. Most metals' empty p shells aren't projected on, so their neighbours' counts and shares take in part of that weight.", "The remaining notes are on the crystal's structure and ground state.", "r²SCAN can choose the wrong magnetic order, or give one to a crystal that really has none."], "caution": "Some of these results are doubtful; see the notes after them.", "structure": {"cell": {"a": 5.144, "b": 13.869, "c": 9.625, "beta": 88.92}, "sites": [["Tc", "4c", 0.25, 0.25, 0], ["Tc", "4e", 0, 0.583, 0.25], ["S", "8f", 0.2387, 0.1096, 0.5662], ["O", "8f", 0.0272, 0.147, 0.9076], ["O", "8f", 0.075, 0.3101, 0.409], ["O", "8f", 0.197, 0.3309, 0.8451], ["O", "8f", 0.2244, 0.4673, 0.3338], ["O", "8f", 0.2569, 0.0721, 0.4222]], "relaxed_in": "r²SCAN", "starting_structure": "a guess, made by putting other elements into another crystal's structure, and relaxing or resizing it with learned potentials"}, "values": {"filled_shells": {"Tc 4d": {"electrons_per_atom": 4.7, "centre_eV": -3.87, "lower_mark_eV": -8.1, "upper_mark_eV": -0.7}, "S 3p": {"electrons_per_atom": 1.2, "centre_eV": -9.08, "lower_mark_eV": -10.1, "upper_mark_eV": -5.5}, "O 2p": {"electrons_per_atom": 4.7, "centre_eV": -5.39, "lower_mark_eV": -9.3, "upper_mark_eV": -2.9}}, "shares_within_0.3_eV_of_the_valence_band_top_percent": {"Tc 4d": 56, "O 2p": 41, "S 3p": 1, "the rest": 2}, "shares_within_0.3_eV_of_the_conduction_band_bottom_percent": {"Tc 4d": 84, "O 2p": 12, "S 3p": 2, "the rest": 3}, "shares_of_the_highest_filled_state_percent": {"Tc 4d": 54, "O 2p": 42, "S 3p": 1, "the rest": 3}, "shares_of_the_lowest_empty_state_percent": {"Tc 4d": 87, "O 2p": 8, "S 3p": 3, "the rest": 3}}, "ground_state": {"method": "r²SCAN", "program": "our DFT code", "energy_above_hull_meV_per_atom": 0, "magnetic_order": "ferrimagnetic"}, "notes_on_the_results": {"notes": ["What a shell has below the lowest energy that is counted, as in the 2s bands of N, O and F, is left out, so its count can be short. That limit may run through a band here, so the marks and centres of S 3p may depend on it.", "The remaining notes are on the crystal's structure and ground state.", "Without a U, the gap in r²SCAN of a compound with moments on an open d shell can be several times too narrow."]}, "run_times": {"this_property": ["Our DFT code, r²SCAN single point with density of states (28 atoms, 108 k-points, 864-point k-mesh for the density of states, spin-polarised): 4.2 min on 16 vCPUs (Intel Xeon)."]}}